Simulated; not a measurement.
{"formula": "Ni5Al3Si2", "space_group": "Cmcm", "property": "plasma frequency and Fermi velocity", "method": {"name": "r²SCAN", "program": "The DFT code and BoltzTraP2 26.3.1", "known_error": "In our tests on 28 metals, its plasma frequencies missed the measured ones by 13% in the median and were mostly too high, most of all in the magnets Fe and FeSn, at 1.7 and 2.6 times the measured."}, "notes": ["BoltzTraP2 interpolated the bands from 1045 irreducible k-points. The sums over the Fermi surface are at 300 K, without spin–orbit coupling. The plasma frequency is Drude's, unscreened. All electrons are taken to have one mean free path λ, which isn't calculated. Correlations that make electrons heavier are left out."], "structure": {"cell": {"a": 3.784, "b": 11.869, "c": 10.815}, "sites": [["Ni", "4c", 0, 0.338, 0.25], ["Ni", "8f", 0, 0.1585, 0.1348], ["Ni", "8f", 0, 0.4819, 0.6353], ["Al", "4a", 0, 0, 0], ["Al", "8f", 0, 0.3315, 0.0192], ["Si", "4c", 0, 0.7116, 0.25], ["Si", "4c", 0, 0.9602, 0.25]], "relaxed_in": "r²SCAN", "starting_structure": "a guess, made by putting other elements into a known structure and scaling its cell"}, "values": {"plasma_frequency_eV": 4.65, "rms_fermi_velocity_1e5_m_per_s": 5.6, "resistivity_times_mean_free_path_1e-16_ohm_m2": 13.7, "lowest_plasma_frequency_eV": 3.05, "highest_plasma_frequency_eV": 6.33, "resistivity_times_mean_free_path_along_best_axis_1e-16_ohm_m2": 8.36, "resistivity_times_mean_free_path_along_worst_axis_1e-16_ohm_m2": 26.4}, "ground_state": {"method": "r²SCAN", "program": "dft", "energy_above_hull_meV_per_atom": 30, "magnetic_order": "none"}, "notes_on_the_results": {"notes": ["The plasma frequency is 6.33 eV along a, 3.94 along b and 3.05 along c, with a root mean square of 4.65. On their own k-mesh, these sums have 0.32 states per eV and atom at the Fermi level.", "The resistivity times λ is 8.36 × 10⁻¹⁶ Ω m² along a, 16.2 along b and 26.4 along c, with a harmonic mean of 13.7."]}, "run_times": {"this_property": ["r²SCAN single point with band energies, 8 runs (20 atoms, 192 k-points): from 21 s (bands at 66 k-points) to 97 s (bands at 320 k-points) on 16 vCPUs, summing to 7.0 min.", "BoltzTraP2, band interpolation and Boltzmann transport, 4 runs (20 atoms, 11 bands): from 5 s (165 irreducible k-points) to 12 s (1,045 irreducible k-points) on 4 vCPUs (AMD EPYC), summing to 31 s.", "Together these used 1.9 vCPU-hours."]}}